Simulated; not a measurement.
{"formula": "AgCm2Cl8", "space_group": "C2/m", "property": "effective masses", "method": {"name": "r²SCAN+rVV10 without spin–orbit coupling or phonons, as the bare bands' conductivity masses, averaged over each edge's carriers at 300 K", "program": "The DFT code and BoltzTraP2 26.3.1"}, "notes": ["A carrier's mass is the harmonic mean over directions.", "The distance to the next band is the least at one k-point, among the states within 0.1 eV of the edge.", "A density-of-states mass is that of one band with both spins which would hold as many carriers.", "The moments are held in their order, which a real crystal may have lost at 300 K. Another order, even of nearly the same energy, can halve or double a heavy mass.", "Values are capped at 50 mₑ. A heavier mass is only rough, and the interpolation's noise can make it far too light.", "In reality an actinide's 5f bands are much changed by spin–orbit coupling and by correlation, which are left out, so the figures for any edge that is made of them are only a rough guide.", "Coordinates of k are in the reciprocal axes of the conventional cell.", "The remaining notes are on the crystal's structure and ground state.", "Nearly all the compounds of Cm from which the hull is built are copies of like elements' compounds, so a missing competing phase is likelier than usual.", "Without a U, the gap in r²SCAN+rVV10 of a compound with moments on an open d shell can be several times too narrow.", "r²SCAN+rVV10 can choose the wrong magnetic order, or give one to a crystal that really has none."], "caution": "Some of these results are doubtful; see the notes after them.", "structure": {"cell": {"a": 17.625, "b": 3.914, "c": 7.699, "beta": 80.58}, "sites": [["Ag", "2a", 0, 0, 0], ["Cm", "4i", 0.3138, 0, 0.7191], ["Cl", "4i", 0.097, 0, 0.4554], ["Cl", "4i", 0.1728, 0, 0.0199], ["Cl", "4i", 0.2937, 0, 0.3376], ["Cl", "4i", 0.4853, 0, 0.8028]], "relaxed_in": "r²SCAN+rVV10", "starting_structure": "a guess, made by putting other elements into another crystal's structure, with its cell estimated from like compounds, by learned potentials and a fit to DFT's volumes"}, "values": {"electron_mass_mₑ": 6.6, "electron_masses_by_direction_mₑ": {"along b": 3.0, "at 4° from c": 9.1, "at 4° from the normal to the bc plane": "over 50"}, "electron_density_of_states_mass_mₑ": 4.4, "effective_density_of_conduction_states_at_300_K_per_cm3": 2.3e+20, "conduction_bottom_at": "zone-boundary point k = (0.5, 0.5, 0)", "distance_to_the_next_conduction_band_of_its_spin_eV": 4.45, "distance_to_the_conduction_bottom_of_the_other_spin_eV": 2.79, "hole_mass_mₑ": 5.9, "hole_masses_by_direction_mₑ": {"along b": 2.6, "at 14° from c": 9.4, "at 14° from the normal to the bc plane": "over 50"}, "hole_density_of_states_mass_mₑ": 5.0, "effective_density_of_valence_states_at_300_K_per_cm3": 2.8e+20, "valence_top_at": "zone-boundary point k = (1, 0, 0.5)", "distance_to_the_next_valence_band_of_its_spin_eV": 0.49, "distance_to_the_valence_top_of_the_other_spin_eV": 0.3}, "ground_state": {"method": "r²SCAN+rVV10", "program": "dft", "energy_above_hull_meV_per_atom": 29, "magnetic_order": "ferrimagnetic"}, "notes_on_the_results": {"notes": ["Electrons, whose edge lies at the zone-boundary point k = (0.5, 0.5, 0): 2.98 mₑ along b, 9.10 at 4° from c and 120 at 4° from the normal to the bc plane, with a harmonic mean of 6.62. Their density-of-states mass, that of one band with both spins which would hold as many carriers as all their valleys do, is 4.35 mₑ. At the edge's own wavevector, the next band of its spin lies 5.11 eV higher. Among the states within 0.1 eV of the edge, that vertical distance falls to about 4.45 eV. The other spin's edge lies about 2.79 eV higher.", "Holes, whose edge lies at the zone-boundary point k = (1, 0, 0.5): 2.59 mₑ along b, 9.41 at 14° from c and 57 at 14° from the normal to the bc plane, with a harmonic mean of 5.89. Their density-of-states mass, that of one band with both spins which would hold as many carriers as all their valleys do, is 4.99 mₑ. At the edge's own wavevector, the next band of its spin lies 0.62 eV lower. Among the states within 0.1 eV of the edge, that vertical distance falls to about 0.49 eV. The other spin's edge lies about 0.30 eV lower.", "HSE06 puts the valence top near k = (0, 0.12, 0), so the holes' masses may differ from these.", "The gap of these bands, 0.35 eV, is well under HSE06's, 1.23, so their edges may be other states than the real ones, or have other shapes.", "The remaining notes are on the crystal's structure and ground state.", "The crystal's relaxation moved far from the starting structure.", "The crystal's strongest bonds, judged by their lengths, formed layers before its relaxation, and now form a three-dimensional network."], "on_the_method": {"known_error": "We have no test on magnets or on bands as narrow as its electrons' and holes', whose masses depend strongly on the functional, and whose real carriers often hop as small polarons."}}, "run_times": {"this_property": ["r²SCAN+rVV10 single point with band energies, 5 runs (11 atoms, 150 k-points, spin-polarised): from 44 s (bands at 2 k-points) to 81 s (bands at 320 k-points) on 16 vCPUs (Intel Xeon), summing to 5.7 min.", "BoltzTraP2, band interpolation and Boltzmann transport (11 atoms, 4 bands, 329 irreducible k-points): 3 s on 4 vCPUs (AMD EPYC).", "Together these used 91 vCPU-minutes."]}}